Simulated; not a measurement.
{"formula": "KRe7O17(PO4)2", "space_group": "Cm", "property": "altermagnetism and spin splitting", "method": {"name": "r²SCAN", "program": "dft", "known_error": "Its classing of a given order agreed with a second analysis for all 137 antiferromagnets in our tests, so it is as sure as the calculated order and structure."}, "notes": ["These values belong to the calculated collinear order, which may well not be the real one, and another order would have others.", "The values leave out spin–orbit coupling.", "The remaining notes are on the crystal's structure and ground state.", "Without a U, r²SCAN can turn an insulating oxide or halide with moments into a metal.", "r²SCAN can give a metal moments that are too large, or that the real one lacks, and can choose the wrong order."], "caution": "The crystal's structure or ground state is in some doubt; see the notes after the results.", "structure": {"cell": {"a": 26.804, "b": 5.305, "c": 6.578, "beta": 96.47}, "sites": [["K", "2a", -0.002, 0, -0.0045], ["Re", "2a", 0.0852, 0, 0.5643], ["Re", "2a", 0.1959, 0, 0.9561], ["Re", "2a", 0.3084, 0, 0.3448], ["Re", "2a", 0.4197, 0, 0.7335], ["Re", "2a", 0.6391, 0, 0.2619], ["Re", "2a", 0.7521, 0, 0.6499], ["Re", "2a", 0.8647, 0, 0.0391], ["P", "2a", 0.545, 0, 0.8541], ["P", "2a", 0.9604, 0, 0.4487], ["O", "2a", 0.0156, 0, 0.4001], ["O", "2a", 0.1399, 0, 0.7513], ["O", "2a", 0.2519, 0, 0.1512], ["O", "2a", 0.3651, 0, 0.5469], ["O", "2a", 0.4894, 0, 0.901], ["O", "2a", 0.5751, 0, 0.0641], ["O", "2a", 0.6939, 0, 0.4591], ["O", "2a", 0.8107, 0, 0.8405], ["O", "2a", 0.9285, 0, 0.2424], ["O", "4b", 0.0542, 0.2597, 0.7379], ["O", "4b", 0.1074, 0.2491, 0.4091], ["O", "4b", 0.1654, 0.2506, 0.1068], ["O", "4b", 0.2244, 0.2504, 0.8054], ["O", "4b", 0.2801, 0.2503, 0.4959], ["O", "4b", 0.3383, 0.2508, 0.1923], ["O", "4b", 0.3975, 0.2496, 0.8921], ["O", "4b", 0.4514, 0.2639, 0.5711]], "relaxed_in": "r²SCAN", "starting_structure": "a guess, made by putting other elements into another crystal's structure, and relaxing or resizing it with learned potentials"}, "values": {"is_altermagnet": false, "largest_spin_moment_within_a_sphere_μB": 0.19}, "ground_state": {"method": "r²SCAN", "program": "dft", "energy_above_hull_meV_per_atom": 8, "magnetic_order": "antiferromagnetic", "kind_of_order_is_decided_in_this_method": false}, "notes_on_the_results": {"notes": ["In the calculated order, spins are parallel out to 5.30 Å, and opposed in all of the Re1–Re5 pairs at 5.36 Å and in none of the Re1–Re4 pairs at 5.39 Å. An element's sites are numbered as they come in the structure. The real crystal's pattern can be another.", "It isn't an altermagnet, since a translation takes one spin's atoms to the other's, which makes the two spins' bands the same at every k-point. None of the orders that were searched is one.", "The remaining notes are on the crystal's structure and ground state.", "The magnetic order is undecided, since the lowest states are too close to rank with confidence.", "Spin–orbit coupling takes the ground state's largest spin moment from 0.18 to 0.11 μB."]}}